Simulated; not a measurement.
{"formula": "Gd6RuSi2S14", "space_group": "P3", "property": "Bader charges", "method": {"name": "r²SCAN, with Bader's analysis of the density", "program": "our DFT code", "known_error": "In our tests on over 100 crystals, our DFT code's and VASP's mean charges of an element differed by 0.01 e in the median, and by about 0.3 e at most, in perchlorates, where our DFT code's match a calculation with all the electrons."}, "notes": ["Sites are numbered by element in the order of the structure's list, and are given only where an element's atoms differ by 0.05 e or more.", "A Bader charge is not an oxidation state: in a salt it's usually smaller, and in an alloy it also counts how the atoms share the space.", "Our own script averages the atoms' charges, and gives any maximum of the density on a bond between two like atoms of a non-metal or metalloid to those atoms.", "The remaining notes are on the crystal's structure and ground state.", "The gap in r²SCAN is typically 20 to 30% too narrow, by our tests.", "r²SCAN can choose the wrong magnetic order, or give one to a crystal that really has none."], "caution": "The crystal's structure or ground state is in some doubt; see the notes after the results.", "values": {"mean_charges_e": {"Gd": 1.94, "Ru": 0.57, "Si": 2.73, "S": -1.26}, "charges_of_unlike_sites_e": {"S1": -1.39, "S2": -1.38, "S3": -1.14, "S4": -1.35, "S5": -1.13, "S6": -1.35}, "mean_basin_volumes_Å3": {"Gd": 16.5, "Ru": 14.9, "Si": 5.3, "S": 25.6}}, "structure": {"cell": {"a": 9.904, "c": 5.685}, "sites": [["Gd", "3d", 0.127, 0.3541, 0], ["Gd", "3d", 0.356, 0.2285, 0.492], ["Ru", "1a", 0, 0, 0.2731], ["Si", "1b", "1/3", "2/3", 0.4065], ["Si", "1c", "2/3", "1/3", 0.9111], ["S", "1b", "1/3", "2/3", 0.7747], ["S", "1c", "2/3", "1/3", 0.2795], ["S", "3d", 0.0849, 0.2425, 0.4988], ["S", "3d", 0.1073, 0.5837, 0.2612], ["S", "3d", 0.2405, 0.1518, 0.0371], ["S", "3d", 0.5214, 0.1071, 0.7666]], "relaxed_in": "r²SCAN", "starting_structure": "a guess, made by putting other elements into another crystal's structure, and relaxing or resizing it with learned potentials"}, "ground_state": {"method": "r²SCAN", "program": "our DFT code", "energy_above_hull_meV_per_atom": 0, "magnetic_order": "ferrimagnetic", "kind_of_order_is_decided_in_this_method": false}, "notes_on_the_results": {"notes": ["The remaining notes are on the crystal's structure and ground state.", "The magnetic order is undecided, since the lowest states are too close to rank with confidence.", "The gap depends on the order: in r²SCAN and on the same k-points, another state, with opposed spins and no net moment, has a gap that is 0.06 eV wider."]}, "run_times": {"this_property": ["Our DFT code, r²SCAN single point with Bader charges (23 atoms, 128 k-points, spin-polarised): 7.4 min on 16 vCPUs (Intel Xeon)."]}}